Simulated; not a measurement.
{"formula": "La7Pt5In6Ge3", "space_group": "P-6", "property": "Bader charges", "method": {"name": "r²SCAN, with Bader's analysis of the density", "program": "our DFT code", "known_error": "In our tests on over 100 crystals, our DFT code's and VASP's mean charges of an element differed by 0.01 e in the median, and by about 0.3 e at most, in perchlorates, where our DFT code's match a calculation with all the electrons."}, "notes": ["Sites are numbered by element in the order of the structure's list, and are given only where an element's atoms differ by 0.05 e or more.", "A Bader charge is not an oxidation state: in a salt it's usually smaller, and in an alloy it also counts how the atoms share the space.", "Our own script averages the atoms' charges, and gives any maximum of the density on a bond between two like atoms of a non-metal or metalloid to those atoms.", "Electrons between the atoms, as in an electride, count as an atom's unless the density has a maximum there.", "The values leave out spin–orbit coupling."], "structure": {"cell": {"a": 11.804, "c": 4.283}, "sites": [["La", "1a", 0, 0, 0], ["La", "3j", 0.0743, 0.3803, 0], ["La", "3j", 0.3791, 0.297, 0], ["Pt", "1c", "1/3", "2/3", 0], ["Pt", "1e", "2/3", "1/3", 0], ["Pt", "3k", 0.252, 0.086, 0.5], ["In", "3k", 0.1647, 0.6452, 0.5], ["In", "3k", 0.5182, 0.1672, 0.5], ["Ge", "3k", 0.0818, 0.8427, 0.5]], "relaxed_in": "r²SCAN", "starting_structure": "a guess, made by putting other elements into another crystal's structure, and relaxing or resizing it with learned potentials"}, "values": {"mean_charges_e": {"La": 1.5, "Pt": -1.49, "In": -0.1, "Ge": -0.82}, "charges_of_unlike_sites_e": {"La1": 1.63, "La2": 1.47, "La3": 1.49, "Pt1": -1.5, "Pt2": -1.53, "Pt3": -1.47, "In1": -0.16, "In2": -0.03}, "mean_basin_volumes_Å3": {"La": 22.9, "Pt": 26.7, "In": 25.5, "Ge": 23.4}}, "ground_state": {"method": "r²SCAN", "program": "our DFT code", "energy_above_hull_meV_per_atom": 0, "magnetic_order": "none"}, "run_times": {"this_property": ["Our DFT code, r²SCAN single point with Bader charges (21 atoms, 300 k-points): 70 s on 16 vCPUs (Intel Xeon)."]}}